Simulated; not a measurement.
{"material": "Pm-3m YbPd(110) on Pm-3m CsHgF₃(110)", "family": "metals on semiconductors and insulators", "design": {"substrate": "CsHgF3", "film": "YbPd", "fit": 1}, "method": "Our DFT code. r²SCAN+rVV10 with PAW at 480 eV and a dipole correction, on two stoichiometric slabs that meet at one interface, in vacuum. A metal's slab is about 12 Å thick, and another's about 18 to 22 Å, or less in the densest crystals. The learned potential PET-MAD, with D3, thins the strained film, relaxes each slab's far face, and searches the placings of a few stored endings. It moves a magnetic metal, and some other magnets, only as a whole, and those thin as a usual metal does. For up to three pairs of endings, DFT then relaxes up to 6 Å on each side of the interface, with the rest of the film rigid, and the same atoms of each slab alone. The values are those of the pair with the highest work of separation less the cost of its two cuts, which is the potential's less what the bare slabs gain in DFT. Band edges are the unstrained bulk crystals' in HSE06, plus spin–orbit shifts from r²SCAN in VASP where an element is as heavy as Cu (in a magnet, only with Se, Br, Te or I). They are lined up by the atoms' potentials in each slab's middle, and followed to the interface along any field there. Where a metal's carriers enter r²SCAN's own bands, they are read just behind the relaxed atoms. The crystals were relaxed once beforehand in VASP's r²SCAN+rVV10, and PET-MAD ranked their faces.", "check_against_measurements": {"summary": "The barriers were compared with published measurements on 249 pairs, whatever face was measured and with a pair's two barriers related by its measured gap, and were 0.45 eV off for electrons and 0.53 for holes (root mean square), with the largest misses on wide gaps. Their differences between two substrates under one metal beat predicting none, though for electrons only narrowly without the gaps of over 5 eV, but those between two metals on one substrate didn't: they were 0.44 eV off against 0.38, though 70% of those measured at 0.2 eV or more had the right sign. The works were compared with those of 62 pairs, mostly from liquid drops on ceramics or glass and then raised by 28% (the median by which the solid metals' calculated surface energies exceed their liquids' measured surface tensions), and were 0.76 J/m² too high on average, most of all on nitrides, SiC and diamond, and their differences were worse than predicting none (1.04 against 0.54 J/m²). The dipole is unchecked. Where two metals' barriers were calculated to differ by 0.65 eV or more, the measured difference was typically a third of that, so a ranking of metals is the calculation's, and may not hold in real contacts. The 25 electron barriers that were calculated at 0.6 eV or less, with 1.5 eV or more for holes, were 0.5 eV too low on average. About a fifth of the library was added after this comparison: most of its magnets, ordered alloys and semimetals, every crystal of over 24 atoms, and those with Pr, Nd or a noble gas. Eleven electron barriers with those metals, seven of them Cr's, were then 0.77 eV off, or 0.43 without Cr on BN, which was 2.2 eV too low. Three more were stopped unfinished.", "properties": {"electron barrier": {"bar": "missed, with an error in a change of substrate of 0.63 eV, against a bar of 0.40 and 1.31 for predicting no change", "least_change_taken_as_resolved": "0.65 eV"}, "hole barrier": {"bar": "missed, with an error in a change of substrate of 0.80 eV, against a bar of 0.40 and 1.71 for predicting no change", "least_change_taken_as_resolved": "0.8 eV"}}, "failed": {"a barrier's change between two metals on one substrate": "an error of 0.44 eV, against a bar of 0.40 and 0.38 for predicting no change", "work of separation": "an error in a change of 1.04 J/m², against a bar of 0.45 and 0.54 for predicting no change"}}, "known_limit": "Against measurements of liquid metals on crystals with a gap, this method's works of separation did worse than predicting no change. They are those of ideal, clean faces, and can be many times the measured ones, above all on diamond, SiC and nitrides.", "no_result": "In the learned potential PET-MAD the two crystals' atoms mix at once, so the search found no abrupt interface.", "run_times": ["r²SCAN+rVV10 potentials and edges of a bulk crystal in our DFT code (5 atoms): 5 s on 16 vCPUs (AMD EPYC).", "HSE06 band edges of a bulk crystal in our DFT code (5 atoms): 5 s on 16 vCPUs (AMD EPYC)."]}